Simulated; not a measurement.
{"formula": "Mg14ZnAl", "space_group": "P4/mmm", "property": "Bader charges", "method": {"name": "r²SCAN, with Bader's analysis of the density", "program": "our DFT code", "known_error": "In our tests on over 100 crystals, our DFT code's and VASP's mean charges of an element differed by 0.01 e in the median, and by about 0.3 e at most, in perchlorates, where our DFT code's match a calculation with all the electrons."}, "notes": ["Sites are numbered by element in the order of the structure's list, and are given only where an element's atoms differ by 0.05 e or more.", "A Bader charge is not an oxidation state: in a salt it's usually smaller, and in an alloy it also counts how the atoms share the space.", "Our own script averages the atoms' charges, and gives any maximum of the density on a bond between two like atoms of a non-metal or metalloid to those atoms.", "Electrons between the atoms, as in an electride, count as an atom's unless the density has a maximum there."], "values": {"mean_charges_e": {"Mg": 0.52, "Zn": -3.2, "Al": -4.12}, "charges_of_unlike_sites_e": {"Mg1": -0.28, "Mg2": -0.28, "Mg3": 0.92, "Mg4": 0.25, "Mg5": 0.7}, "mean_basin_volumes_Å3": {"Mg": 16.9, "Zn": 47.9, "Al": 58.6}}, "structure": {"cell": {"a": 6.254, "c": 8.782}, "sites": [["Mg", "1a", 0, 0, 0], ["Mg", "1c", 0.5, 0.5, 0], ["Mg", "2e", 0, 0.5, 0.5], ["Mg", "2f", 0, 0.5, 0], ["Mg", "8r", 0.2485, 0.2485, 0.2622], ["Zn", "1b", 0, 0, 0.5], ["Al", "1d", 0.5, 0.5, 0.5]], "relaxed_in": "r²SCAN", "starting_structure": "a guess, made by putting other elements into a known structure and scaling its cell"}, "ground_state": {"method": "r²SCAN", "program": "our DFT code", "energy_above_hull_meV_per_atom": 33, "magnetic_order": "none"}, "run_times": {"this_property": ["Our DFT code, r²SCAN single point with Bader charges (16 atoms, 640 k-points): 40 s on 16 vCPUs (Intel Xeon)."]}}